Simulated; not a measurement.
{"series": "Adsorption of SiH4 on bare oxides, beyond DFT", "what_changes": "the oxide", "about": "These values are gathered from the members' own records, and the series may have further members that aren't given here. A pair of members is compared in the methods that have both. The methods disagree on it if two put it in opposite orders, each by more than any stated margin, and it's otherwise too close to tell if one is within that margin. Signs are counted likewise. A percentage is null where the mean size is within the margin. Agreement between methods doesn't show that they're right.", "quantities": [{"quantity": "adsorption energy, in eV", "methods_and_checks": ["Plane-wave PAW DFT, with one adsorbate in a periodic slab's cell. A learned potential proposed the poses, r²SCAN+rVV10 relaxed the best, and the other functionals took its lowest structure, which they relaxed again on metals and left as it was elsewhere, so another form may be lower in them. Each value is for the lowest structure found in which the adsorbate stays whole, counted from the clean slab and the free adsorbate, and is negative for binding. A member that reacted in every start, or in effect in its lowest structure, is missing. Reactions weren't searched for and no barrier was calculated, so a member with no remark on a lower product may be only metastable too. Members can also differ in their cell, as each one's coverage shows, and unlike surfaces in their slab's thickness and in how fully they're ended. The methods beyond DFT are single points on r²SCAN+rVV10's structures. The RPA takes the whole slab and PBEsol's orbitals, and rSE adds renormalised single excitations. A CCSD(T)-corrected value is RPA+rSE's on the slab, or failing that r²SCAN+rVV10's, plus CCSD(T)'s difference from it on a capped cluster."], "members": [{"member": "bare MgO(100)", "note": "0.7 per nm²; no bond to the surface; in r²SCAN+rVV10 its class is unchecked against measurements; in RPA+rSE its class is unchecked against measurements; a value beyond DFT has a doubt", "RPA+rSE": -0.31, "RPA": -0.16, "r²SCAN+rVV10": -0.34, "rev-vdW-DF2": -0.25, "RPBE-D3": -0.45, "HSE06-D3": -0.48, "ωB97M-V": -0.35}, {"member": "bare α-Al₂O₃(0001)", "note": "0.7 per nm²; H partly bonded to the surface's Al at 1.88 Å; the search also met a lower product of a reaction, at -1.11 eV in r²SCAN+rVV10; in r²SCAN+rVV10 its class is unchecked against measurements; in RPA+rSE its class is unchecked against measurements", "RPA+rSE": -0.52, "RPA": -0.38, "r²SCAN+rVV10": -0.54, "rev-vdW-DF2": -0.48, "RPBE-D3": -0.49, "HSE06-D3": -0.64, "ωB97M-V": -0.53}, {"member": "bare α-quartz SiO₂(0001), closed by siloxane bridges", "note": "0.7 per nm²; no bond to the surface; in r²SCAN+rVV10 its class is unchecked against measurements; in CCSD(T) its class is unchecked against measurements", "CCSD(T)-corrected": -0.15, "RPA+rSE": -0.16, "RPA": -0.12, "r²SCAN+rVV10": -0.17, "rev-vdW-DF2": -0.17, "RPBE-D3": -0.19, "HSE06-D3": -0.24, "ωB97M-V": -0.2}, {"member": "bare anatase TiO₂(101)", "note": "0.9 per nm²; H partly bonded to the surface's Ti at 2.25 Å; in r²SCAN+rVV10 its class is unchecked against measurements; in RPA+rSE its class is unchecked against measurements", "RPA+rSE": -0.38, "RPA": -0.26, "r²SCAN+rVV10": -0.34, "rev-vdW-DF2": -0.28, "RPBE-D3": -0.3, "HSE06-D3": -0.43, "ωB97M-V": -0.35}, {"member": "bare Cu₂O(111)", "note": "0.8 per nm²; H bonded to the surface's Cu at 1.54 Å; counted from a metastable form of the clean slab; in r²SCAN+rVV10 its class is unchecked against measurements; its own record has a doubt; in RPA+rSE its class is unchecked against measurements; a value beyond DFT has a doubt. ", "RPA+rSE": -0.96, "RPA": -0.52, "r²SCAN+rVV10": -0.82, "rev-vdW-DF2": -0.68, "RPBE-D3": -0.85, "HSE06-D3": -0.9, "ωB97M-V": -0.79}, {"member": "bare wurtzite ZnO(10-10)", "note": "0.7 per nm²; H partly bonded to the surface's Zn at 1.88 Å; the search also met a lower product of a reaction, at -1.67 eV in r²SCAN+rVV10; in r²SCAN+rVV10 its class is unchecked against measurements; in RPA+rSE its class is unchecked against measurements", "RPA+rSE": -0.47, "RPA": -0.31, "r²SCAN+rVV10": -0.53, "rev-vdW-DF2": -0.44, "RPBE-D3": -0.53, "HSE06-D3": -0.56, "ωB97M-V": -0.5}, {"member": "bare β-Ga₂O₃(010)", "note": "0.7 per nm²; Si bonded to the surface's O at 1.82 Å, with 2 Si–H bonds much stretched; counted from a metastable form of the clean slab; the search also met a lower product of a reaction, at -2.41 eV in r²SCAN+rVV10; in r²SCAN+rVV10 its class is unchecked against measurements; its own record has a doubt; in RPA+rSE its class is unchecked against measurements", "RPA+rSE": -1.21, "RPA": -1.07, "r²SCAN+rVV10": -1.54, "rev-vdW-DF2": -1.18, "RPBE-D3": -0.95, "HSE06-D3": -1.6, "ωB97M-V": -1.42}, {"member": "bare bixbyite Y₂O₃(111)", "note": "0.5 per nm²; Si bonded to the surface's O at 1.80 Å; in r²SCAN+rVV10 its class is unchecked against measurements; in RPA+rSE its class is unchecked against measurements", "RPA+rSE": -0.69, "RPA": -0.6, "r²SCAN+rVV10": -0.82, "rev-vdW-DF2": -0.61, "RPBE-D3": -0.49, "HSE06-D3": -0.98, "ωB97M-V": -0.81}, {"member": "bare monoclinic ZrO₂(-111)", "note": "0.8 per nm²; Si bonded to the surface's O at 1.73 Å; the search also met a lower product of a reaction, at -0.81 eV in r²SCAN+rVV10; in r²SCAN+rVV10 its class is unchecked against measurements; in RPA+rSE its class is unchecked against measurements", "RPA+rSE": -0.63, "RPA": -0.44, "r²SCAN+rVV10": -0.7, "rev-vdW-DF2": -0.44, "RPBE-D3": -0.3, "HSE06-D3": -0.88, "ωB97M-V": -0.71}, {"member": "bare rutile SnO₂(110)", "note": "0.8 per nm²; H partly bonded to the surface's Sn at 2.08 Å; the search also met a lower product of a reaction, at -2.98 eV in r²SCAN+rVV10; that product may have a partly filled band, so its energy may depend more than usual on the coverage; in r²SCAN+rVV10 its class is unchecked against measurements; its own record has a doubt; in RPA+rSE its class is unchecked against measurements", "RPA+rSE": -0.49, "RPA": -0.46, "r²SCAN+rVV10": -0.63, "rev-vdW-DF2": -0.51, "RPBE-D3": -0.42, "HSE06-D3": -0.68, "ωB97M-V": -0.65}, {"member": "bare hexagonal La₂O₃(0001)", "note": "0.8 per nm²; Si bonded to the surface's O at 1.81 Å; in r²SCAN+rVV10 its class is unchecked against measurements; in RPA+rSE its class is unchecked against measurements", "RPA+rSE": -0.41, "RPA": -0.37, "r²SCAN+rVV10": -0.57, "rev-vdW-DF2": -0.35, "RPBE-D3": -0.16, "HSE06-D3": -0.8, "ωB97M-V": -0.56}, {"member": "bare monoclinic HfO₂(-111)", "note": "0.8 per nm²; Si bonded to the surface's O at 1.73 Å; the search also met a lower product of a reaction, at -0.92 eV in r²SCAN+rVV10; in r²SCAN+rVV10 its class is unchecked against measurements; in RPA+rSE its class is unchecked against measurements", "RPA+rSE": -0.72, "RPA": -0.53, "r²SCAN+rVV10": -0.8, "rev-vdW-DF2": -0.51, "RPBE-D3": -0.36, "HSE06-D3": -0.94, "ωB97M-V": -0.79}], "agreement": {"margin": 0.05, "all methods": {"on_each_member's_sign": {"agree": 12, "disagree": 0}, "on_each_pair's_order": {"agree": 36, "disagree": 17, "too_close_to_tell": 13}}, "RPA against RPA+rSE": {"on_each_member's_sign": {"agree": 12, "disagree": 0}, "on_each_pair's_order": {"agree": 54, "disagree": 2, "too_close_to_tell": 10}, "mean_difference": 0.144, "mean_absolute_difference_as_percent_of_the_mean_size": 24.9, "mean_absolute_difference_in_changes_between_members_as_percent_of_their_mean_size": 33.9}, "r²SCAN+rVV10 against RPA+rSE": {"on_each_member's_sign": {"agree": 12, "disagree": 0}, "on_each_pair's_order": {"agree": 56, "disagree": 0, "too_close_to_tell": 10}, "mean_difference": -0.0708, "mean_absolute_difference_as_percent_of_the_mean_size": 17.4, "mean_absolute_difference_in_changes_between_members_as_percent_of_their_mean_size": 39.6}, "rev-vdW-DF2 against RPA+rSE": {"on_each_member's_sign": {"agree": 12, "disagree": 0}, "on_each_pair's_order": {"agree": 55, "disagree": 1, "too_close_to_tell": 10}, "mean_difference": 0.0875, "mean_absolute_difference_as_percent_of_the_mean_size": 16.0, "mean_absolute_difference_in_changes_between_members_as_percent_of_their_mean_size": 31.7}, "RPBE-D3 against RPA+rSE": {"on_each_member's_sign": {"agree": 12, "disagree": 0}, "on_each_pair's_order": {"agree": 44, "disagree": 10, "too_close_to_tell": 12}, "mean_difference": 0.122, "mean_absolute_difference_as_percent_of_the_mean_size": 27.6, "mean_absolute_difference_in_changes_between_members_as_percent_of_their_mean_size": 57.9}, "HSE06-D3 against RPA+rSE": {"on_each_member's_sign": {"agree": 12, "disagree": 0}, "on_each_pair's_order": {"agree": 54, "disagree": 4, "too_close_to_tell": 8}, "mean_difference": -0.182, "mean_absolute_difference_as_percent_of_the_mean_size": 33.1, "mean_absolute_difference_in_changes_between_members_as_percent_of_their_mean_size": 48.9}, "ωB97M-V against RPA+rSE": {"on_each_member's_sign": {"agree": 12, "disagree": 0}, "on_each_pair's_order": {"agree": 56, "disagree": 1, "too_close_to_tell": 9}, "mean_difference": -0.0592, "mean_absolute_difference_as_percent_of_the_mean_size": 16.0, "mean_absolute_difference_in_changes_between_members_as_percent_of_their_mean_size": 34.4}}}]}